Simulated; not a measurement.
{"formula": "Ba7Pt(BO3)6", "space_group": "R-3", "property": "Raman spectrum", "method": {"name": "harmonic modes at Γ, from force constants, Born charges and Raman tensors by perturbation theory in r²SCAN, with Placzek's formula for a powder's areas at 532 nm and 300 K, off resonance", "program": "The DFT code, with our own scripts for the modes, their symmetries and their areas", "known_error": "In our tests on 40 insulators, half of 110 measured Raman lines were met within 1.4%, and nine in ten within 7%; the line of largest area was the one that is measured strongest in 8 of 10 crystals (whose spectra we took from memory), and no efficiency was set against a measured one."}, "notes": ["Strongest means of largest area. Widths aren't calculated, and a narrow line may stand taller.", "Only a few kinds of bond are examined in naming a mode's motion, so it may also stretch others.", "The values leave out spin–orbit coupling.", "The remaining notes are on the crystal's structure and ground state.", "In our tests on compounds of Rh, Ir, Pd, Pt or Au with oxygen or a halogen, the gap in r²SCAN was typically 30 to 50% narrower than HSE06's, which may itself be too wide.", "With spin–orbit coupling a gap in r²SCAN is usually too narrow, so it needn't be nearer the real one than the gap without."], "caution": "Some of these results are doubtful; see the notes after them.", "values": {"lines_allowed_by_symmetry": 30, "strongest_line_cm-1": 1208, "strongest_line_percent_of_area": 15, "strongest_line_efficiency_1e-9_per_cm_per_sr": 220, "total_efficiency_1e-9_per_cm_per_sr": 1400, "lines": [{"frequency_cm-1": 68, "symmetry": "Ag", "area_percent_of_strongest": "<1", "kinetic_energy_and_motion": "Ba 91%"}, {"frequency_cm-1": 71, "symmetry": "Eg", "area_percent_of_strongest": 5, "kinetic_energy_and_motion": "Ba 97%"}, {"frequency_cm-1": 83, "symmetry": "Ag", "area_percent_of_strongest": 2, "kinetic_energy_and_motion": "Ba 84%"}, {"frequency_cm-1": 98, "symmetry": "Ag", "area_percent_of_strongest": 2, "kinetic_energy_and_motion": "Ba 94%"}, {"frequency_cm-1": 99, "symmetry": "Eg", "area_percent_of_strongest": 2, "kinetic_energy_and_motion": "Ba 94%"}, {"frequency_cm-1": 130, "symmetry": "Eg", "area_percent_of_strongest": 18, "kinetic_energy_and_motion": "Ba 90%"}, {"frequency_cm-1": 152, "symmetry": "Ag", "area_percent_of_strongest": 6, "kinetic_energy_and_motion": "O 78%; shifts BO₃ groups"}, {"frequency_cm-1": 158, "symmetry": "Eg", "area_percent_of_strongest": 9, "kinetic_energy_and_motion": "O 80%; shifts BO₃ groups"}, {"frequency_cm-1": 180, "symmetry": "Ag", "area_percent_of_strongest": 10, "kinetic_energy_and_motion": "O 89%"}, {"frequency_cm-1": 197, "symmetry": "Eg", "area_percent_of_strongest": 18, "kinetic_energy_and_motion": "O 91%; turns BO₃ groups"}, {"frequency_cm-1": 224, "symmetry": "Ag", "area_percent_of_strongest": "<1", "kinetic_energy_and_motion": "O 86%; turns BO₃ groups"}, {"frequency_cm-1": 241, "symmetry": "Eg", "area_percent_of_strongest": 8, "kinetic_energy_and_motion": "O 89%"}, {"frequency_cm-1": 250, "symmetry": "Ag", "area_percent_of_strongest": 4, "kinetic_energy_and_motion": "O 85%; shifts BO₃ groups"}, {"frequency_cm-1": 267, "symmetry": "Eg", "area_percent_of_strongest": 8, "kinetic_energy_and_motion": "O 88%"}, {"frequency_cm-1": 273, "symmetry": "Eg", "area_percent_of_strongest": 11, "kinetic_energy_and_motion": "O 90%"}, {"frequency_cm-1": 324, "symmetry": "Ag", "area_percent_of_strongest": 43, "kinetic_energy_and_motion": "O 84%, B 16%; shifts BO₃ groups"}, {"frequency_cm-1": 327, "symmetry": "Eg", "area_percent_of_strongest": 37, "kinetic_energy_and_motion": "O 89%"}, {"frequency_cm-1": 335, "symmetry": "Ag", "area_percent_of_strongest": 53, "kinetic_energy_and_motion": "O 93%; turns BO₃ groups"}, {"frequency_cm-1": 574, "symmetry": "Ag", "area_percent_of_strongest": 31, "kinetic_energy_and_motion": "O 93%; bends BO₃ groups"}, {"frequency_cm-1": 576, "symmetry": "Eg", "area_percent_of_strongest": 36, "kinetic_energy_and_motion": "O 93%; bends BO₃ groups"}, {"frequency_cm-1": 608, "symmetry": "Ag", "area_percent_of_strongest": 73, "kinetic_energy_and_motion": "O 86%; bends BO₃ groups"}, {"frequency_cm-1": 608, "symmetry": "Eg", "area_percent_of_strongest": 83, "kinetic_energy_and_motion": "O 87%; bends BO₃ groups"}, {"frequency_cm-1": 741, "symmetry": "Eg", "area_percent_of_strongest": 3, "kinetic_energy_and_motion": "B 79%, O 21%; bends BO₃ groups"}, {"frequency_cm-1": 748, "symmetry": "Ag", "area_percent_of_strongest": 2, "kinetic_energy_and_motion": "B 76%, O 24%; bends BO₃ groups"}, {"frequency_cm-1": 910, "symmetry": "Eg", "area_percent_of_strongest": 56, "kinetic_energy_and_motion": "O 99%; stretches B–O symmetrically"}, {"frequency_cm-1": 915, "symmetry": "Ag", "area_percent_of_strongest": 20, "kinetic_energy_and_motion": "O 99%; stretches B–O symmetrically"}, {"frequency_cm-1": 1151, "symmetry": "Eg", "area_percent_of_strongest": 12, "kinetic_energy_and_motion": "B 70%, O 30%; stretches B–O antisymmetrically"}, {"frequency_cm-1": 1208, "symmetry": "Ag", "area_percent_of_strongest": 100, "kinetic_energy_and_motion": "B 70%, O 30%; stretches B–O antisymmetrically"}, {"frequency_cm-1": 1316, "symmetry": "Eg", "area_percent_of_strongest": 13, "kinetic_energy_and_motion": "B 74%, O 26%; stretches B–O antisymmetrically"}, {"frequency_cm-1": 1322, "symmetry": "Ag", "area_percent_of_strongest": "<1", "kinetic_energy_and_motion": "B 75%, O 25%; stretches B–O antisymmetrically"}], "optical_modes_by_where_symmetry_allows_them": {"Raman": "15Ag + 15Eg", "infrared": "16Au + 16Eu"}, "mean_electronic_permittivity": 3.42}, "structure": {"cell": {"a": 13.09, "c": 9.503}, "sites": [["Ba", "3a", 0, 0, 0], ["Ba", "18f", 0.0347, 0.4668, 0.2995], ["Pt", "3b", 0, 0, 0.5], ["B", "18f", 0.0561, 0.1879, 0.2555], ["O", "18f", 0.0092, 0.2536, 0.2048], ["O", "18f", 0.0261, 0.1481, 0.3964], ["O", "18f", 0.0346, 0.8668, 0.1809]], "relaxed_in": "r²SCAN", "starting_structure": "a guess, made by putting other elements into another crystal's structure, and relaxing or resizing it with learned potentials"}, "ground_state": {"method": "r²SCAN", "program": "dft", "energy_above_hull_meV_per_atom": 0, "magnetic_order": "none"}, "notes_on_the_results": {"notes": ["The line at 608 cm⁻¹ is 83% as strong as the strongest, so a small error could make them change places.", "In the vibration at 1208 cm⁻¹, with the largest move of an atom taken as 0.1 Å, the first-order changes of length include −0.11 to +0.13 Å for B–O (1.36 to 1.42 Å long, and changing most at 1.42), −0.03 Å for Pt–O (2.05 Å long) and −0.01 to +0.03 Å for Ba–O (2.64 to 3.03 Å long, and changing most at 2.87).", "For the three strongest lines, the sites with at least 15% of the kinetic energy are: B (70%) and O1 (16%) in the Ag line at 1208 cm⁻¹; O2 (33%), O3 (28%) and O1 (26%) in the Eg line at 608 cm⁻¹; O2 (32%), O3 (28%) and O1 (26%) in the Ag line at 608 cm⁻¹. An element's sites are numbered in the structure's order.", "A separate calculation of its harmonic spectrum, by frozen waves, found no imaginary mode at its own wavevectors."]}, "run_times": {"this_property": ["r²SCAN DFPT Γ-point phonons, permittivity and Born charges with their ground state (32 atoms, 3×3×3 k-mesh, further k-points of its own for the field's response): 72 s on 16 vCPUs (AMD EPYC).", "r²SCAN DFPT Raman tensors and χ⁽²⁾ with their ground state (32 atoms, 2×2×2 k-mesh, 3×3×3 k-mesh for the density and further k-points of its own for the field's response): 2.6 min on 16 vCPUs (Intel Xeon).", "Together these used 61 vCPU-minutes."]}}